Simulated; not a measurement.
{"subject": "Segregation of Nb to the Σ7 (0001) twist boundary of Ru (hcp)", "series": ["Guests at the Σ7 (0001) twist boundary of Ru (hcp), in which the guest changes", "Nb at the grain boundaries of Ru (hcp), in which the boundary changes", "Nb at the Σ7 (0001) twist boundary of hcp metals, in which the host changes"], "method": "Plane-wave PAW r²SCAN, at a cutoff of 450 eV, with no spin–orbit coupling, zero-point energy or entropy. The periodic cell has 252 sites and one guest for every 1.33 nm² of the boundary, 12.4 Å from its images. Its size is fixed, and its second boundary, whose atoms are held, is 12.9 Å away. The learned potential PET-MAD proposed forms at the boundary from 21 starts. r²SCAN relaxed 6 of those forms, mostly the likeliest to be lowest. The perfect crystal, in a cell of 96 sites, was searched likewise. The starts had the guest both on sites and in holes, and an atom that it replaces goes to the perfect crystal. A guest beside a vacancy wasn't tried, and a large one may lie lower there. Relaxations ran to 0.015 eV/Å, looser than the program's default, on 4 k-points with a Gaussian smearing of 0.25 eV. Each energy is a single point on 20 k-points, at a smearing of 0.15 eV, with a search for lower electronic states, extrapolated to no smearing. In those the program solves a few k-points and interpolates to the rest, which isn't its default, and the search's trials take a coarser mesh. The other cells' meshes are about as dense. The other methods are such single points on r²SCAN's lowest structures, scaled to their own volume of Ru: PBEsol (360 eV, lengths × 0.9954) and RPBE (360 eV, lengths × 1.0116). Neighbours are an element's atoms up to 1.25 times as far as its nearest. A segregation energy is a form's energy less that of the guest's lowest form in the perfect crystal, so a negative one means that the boundary binds it. Whether the guest would dissolve or precipitate isn't tested.", "known_errors": "In our tests on 14 cases in metals, twice the area moved the lowest segregation energy by 0.04 eV on average (6% of the mean size, and at most 0.20 eV), and the change in the work of separation by 0.05 eV on average (5% of the mean size, and at most 0.39 eV). Harder searches on other potentials found a form over 0.05 eV lower, in the bulk or at the boundary, in none of 40 random cases, and on the faces in 1 of 40.", "lab_check": "This sort missed its lab check, of segregation energies in metals. Differences between guests' enthalpies in one metal were off by 0.43 eV, or 139% of their measured size. The median of three of our higher-energy boundaries stood for a polycrystal. Ours is the lowest site's energy at 0 K, while a measurement is made hot, and averages over many sites.", "clean_boundary": {"method": "r²SCAN", "crystal": "hcp", "sigma": 7, "disorientation_deg": 21.79, "energy_J_m2": 1.159, "excess_volume_A": 0.14, "work_of_separation_J_m2": 4.52, "roomiest_hole_radius_A": 1.98, "roomiest_hole_radius_in_the_bulk_A": 1.89, "repeat_in_coincidence_cells": 1, "found_by": "A search of 5,149 trials on interatomic potentials, ranked by the learned PET-MAD, varied the grains' slide, the boundary's number of atoms and its repeat, at the crystal's composition. r²SCAN relaxed the lowest candidates, and this is the lowest of those that ended soundly, or the simplest that ties with it. Another form lies within 3% of its energy."}, "in_the_perfect_crystal": [{"form": "in place of Ru", "r²SCAN": {"site_without_the_guest": {"neighbours": "12 Ru at a mean 2.67 Å", "Voronoi_volume_A3": 13.5}, "guest_to_neighbours_A": {"Ru": [2.67, 2.67, 2.67, 2.67, 2.68, 2.68, 2.74, 2.74, 2.74, 2.74, 2.74, 2.74]}, "guest_Voronoi_volume_A3": 14.0, "largest_move_of_the_host_A": 0.04, "guest_Bader_charge_e": 1.32}}], "at_the_boundary": [{"form": "in place of Ru, 1.2 Å from the plane", "such_places_per_nm2": 13.54, "r²SCAN": {"site_without_the_guest": {"neighbours": "12 Ru at a mean 2.71 Å", "Voronoi_volume_A3": 14.0}, "guest_to_neighbours_A": {"Ru": [2.6, 2.69, 2.69, 2.7, 2.71, 2.72, 2.72, 2.73, 2.76, 2.77, 2.81, 3.09]}, "guest_Voronoi_volume_A3": 14.5, "largest_move_of_the_host_A": 0.08, "guest_Bader_charge_e": 1.3, "segregation_energy_eV": -0.35}}, {"form": "in place of Ru, 1.2 Å from the plane (the roomiest site)", "such_places_per_nm2": 13.54, "r²SCAN": {"site_without_the_guest": {"neighbours": "10 Ru at a mean 2.65 Å", "Voronoi_volume_A3": 14.1}, "guest_to_neighbours_A": {"Ru": [2.48, 2.63, 2.64, 2.67, 2.68, 2.76, 2.78, 2.81, 2.81, 2.81, 3.0]}, "guest_Voronoi_volume_A3": 14.7, "largest_move_of_the_host_A": 0.09, "guest_Bader_charge_e": 1.29, "segregation_energy_eV": -0.32}}, {"form": "in place of Ru, 1.1 Å from the plane", "such_places_per_nm2": 4.51, "r²SCAN": {"site_without_the_guest": {"neighbours": "12 Ru at a mean 2.69 Å", "Voronoi_volume_A3": 13.8}, "guest_to_neighbours_A": {"Ru": [2.7, 2.7, 2.7, 2.71, 2.71, 2.71, 2.75, 2.75, 2.75, 2.75, 2.75, 2.75]}, "guest_Voronoi_volume_A3": 14.3, "largest_move_of_the_host_A": 0.05, "guest_Bader_charge_e": 1.29, "segregation_energy_eV": -0.3}}, {"form": "in place of Ru, 3.3 Å from the plane", "such_places_per_nm2": 13.54, "r²SCAN": {"site_without_the_guest": {"neighbours": "12 Ru at a mean 2.66 Å", "Voronoi_volume_A3": 13.4}, "guest_to_neighbours_A": {"Ru": [2.61, 2.67, 2.68, 2.69, 2.71, 2.71, 2.71, 2.72, 2.72, 2.72, 2.73, 2.77]}, "guest_Voronoi_volume_A3": 14.0, "largest_move_of_the_host_A": 0.08, "guest_Bader_charge_e": 1.33, "segregation_energy_eV": -0.06}}, {"form": "in place of Ru, 3.3 Å from the plane (the tightest site)", "such_places_per_nm2": 4.51, "r²SCAN": {"site_without_the_guest": {"neighbours": "12 Ru at a mean 2.66 Å", "Voronoi_volume_A3": 13.3}, "guest_to_neighbours_A": {"Ru": [2.66, 2.66, 2.66, 2.67, 2.67, 2.67, 2.72, 2.72, 2.72, 2.73, 2.73, 2.73]}, "guest_Voronoi_volume_A3": 13.8, "largest_move_of_the_host_A": 0.05, "guest_Bader_charge_e": 1.32, "segregation_energy_eV": -0.03}}, {"form": "in place of Ru, 3.2 Å from the plane", "such_places_per_nm2": 13.54, "r²SCAN": {"site_without_the_guest": {"neighbours": "12 Ru at a mean 2.67 Å", "Voronoi_volume_A3": 13.4}, "guest_to_neighbours_A": {"Ru": [2.59, 2.64, 2.68, 2.69, 2.7, 2.72, 2.72, 2.72, 2.73, 2.73, 2.74, 2.76]}, "guest_Voronoi_volume_A3": 13.9, "largest_move_of_the_host_A": 0.1, "guest_Bader_charge_e": 1.32, "segregation_energy_eV": 0.0}}], "lowest_form": {"segregation_energy_eV": {"r²SCAN": -0.35, "PBEsol": -0.35, "RPBE": -0.31}, "agreement": "The methods agree on the sign. In r²SCAN, PBEsol and RPBE the boundary binds the guest. They span 0.04 eV, or 11% of the largest."}, "cohesion": {"method": "The cell is parted at the weakest cut that was found for the clean boundary (others may be as weak) by 13 Å of vacuum, with a dipole correction, and relaxed. The change in the work of separation is the guest's energy on the faces less that in its lowest form at the boundary (Rice and Wang's measure), so a positive one strengthens it and a negative one embrittles it. This is ideal brittle parting, with no plasticity, and it matters only as far as the guest gathers there. r²SCAN relaxed 2 of the potential's forms on the faces.", "lab_check": "This sort passed its lab check, of the sign of a guest's effect on cohesion in metals. Most of those measurements are loose, and the size of the change is unchecked.", "with_the_guest_in_its_lowest_form_on_or_just_under_either_face": {"form": "in place of Ru, in the outermost plane of a face", "r²SCAN": {"site_without_the_guest": {"neighbours": "9 Ru at a mean 2.66 Å"}, "guest_to_neighbours_A": {"Ru": [2.64, 2.65, 2.65, 2.76, 2.77, 2.77, 2.77, 2.77, 2.77]}, "largest_move_of_the_host_A": 0.08, "guest_Bader_charge_e": 1.16, "change_in_work_function_eV": -0.04, "segregation_energy_eV": -0.52}, "change_in_work_of_separation_eV_per_guest": {"r²SCAN": -0.18, "PBEsol": -0.21, "RPBE": -0.09}, "at_this_coverage": {"r²SCAN": {"J_m2": -0.02, "percent_of_the_clean_work": -0.5}}, "agreement": "The methods agree on the sign. In r²SCAN, PBEsol and RPBE it lowers the work of separation of the boundary. They span 0.12 eV, or 57% of the largest."}, "with_the_guest_left_where_that_cut_finds_it": "the same form"}, "structure": {"about": "The lowest form at the boundary, relaxed in r²SCAN, in Å, from the guest outwards. The boundary is normal to z.", "cell": [[12.392, 0.0, 0.0], [-6.196, 10.732, 0.0], [0.0, 0.0, 25.844]], "atoms": "Nb 0.00 0.00 0.00; Ru -1.26 -0.09 2.27; Ru 1.75 2.05 -0.07; Ru 1.45 0.49 -2.22; Ru -1.79 -2.02 -0.10; Ru -1.23 1.00 -2.19; Ru -0.31 -1.57 -2.20; Ru 1.50 0.47 2.22; Ru 2.68 -0.52 -0.05; Ru -1.00 2.57 -0.11; Ru -2.73 0.50 -0.01; Ru 0.92 -2.65 -0.09; Ru 0.54 -2.03 2.27; Ru -0.24 2.47 2.25; Ru 0.55 3.02 -2.17; Ru 2.33 -2.06 -2.16; Ru -2.98 -1.04 -2.17; Ru -2.14 -2.65 2.28; Ru -2.96 1.99 2.23; Ru 3.23 -1.58 2.25; Ru -0.03 -0.02 -4.29; Ru 2.33 3.03 2.25; Ru -0.02 0.96 4.34; Ru -3.87 -0.54 2.24; Ru 0.90 4.53 -0.11; Ru 3.21 2.54 -2.19; Ru 4.09 -0.01 -2.18; Ru 3.52 -3.09 -0.01; Ru -3.86 1.51 -2.19; Ru 4.42 1.58 -0.11; Ru -3.56 3.06 -0.08; Ru -2.11 -3.59 -2.18; Ru -2.11 3.58 -2.19; Ru 0.55 -4.13 -2.18; Ru -0.93 -1.59 4.36; Ru -0.99 -4.63 -0.11; Ru 4.06 0.92 2.26; Ru -4.48 -1.55 -0.08; Ru 1.75 -1.07 4.35; Ru 1.74 2.02 -4.31; Ru 2.63 -0.54 -4.31; Ru -0.92 2.53 -4.32; Ru -2.69 0.48 -4.30; Ru 0.87 -2.59 -4.32; Ru -1.81 -2.07 -4.33; Ru -2.68 0.47 4.39; Ru -0.25 -4.66 2.26; Ru 2.33 -4.12 2.23; Ru 2.63 1.50 4.35; Ru 5.24 -1.06 -0.12; Ru 3.53 4.07 -0.02; Ru -5.30 0.96 -0.12; Ru 1.72 -5.15 -0.08; Ru -3.56 -4.10 -0.08; Ru -2.13 4.49 2.26; Ru -1.78 5.17 -0.11; Ru -1.78 3.00 4.33; Ru 0.54 5.12 2.27; Ru 0.87 3.54 4.33; Ru 0.87 -3.61 4.34; Ru -3.58 -2.09 4.34; Ru 2.34 5.09 -2.18; Ru 3.21 -4.61 -2.18; Ru 4.99 -2.59 -2.18; Ru -5.64 -0.55 -2.19; Ru 4.41 -0.57 4.34; Ru -1.79 -4.16 4.34; Ru -5.65 1.55 2.27; Ru 0.86 4.56 -4.31; Ru 3.51 -3.09 -4.28; Ru 4.40 1.51 -4.32; Ru -2.96 -5.15 2.23; Ru -3.57 3.04 -4.31; Ru -4.45 -1.56 -4.30; Ru -0.92 -4.63 -4.32; Ru 3.52 -3.12 4.38; Ru 5.93 -1.09 2.27; Ru 4.98 -3.65 2.23; Ru -1.21 -0.04 6.47; Ru -4.75 4.04 2.17; Ru 1.45 0.46 6.45; Ru -4.75 4.06 -2.23; Ru -0.32 -1.56 -6.45; Ru -1.21 0.99 -6.46; Ru 1.45 0.48 -6.48; Ru -4.44 2.52 4.34; Ru 0.56 -2.09 6.48; Ru -5.33 -0.03 4.33; Ru 3.51 4.06 -4.29; Ru 5.28 -1.05 -4.32; Ru -1.80 5.10 -4.32; Ru 3.52 4.04 4.38; Ru 1.74 -5.14 -4.31; Ru -5.34 0.99 -4.32; Ru -3.58 -4.12 -4.31; Ru -0.31 2.51 6.47; Ru 0.56 3.03 -6.45; Ru -6.50 2.02 -2.19; Ru 6.18 -3.61 -0.08; Ru -6.22 3.54 -0.08; Ru 2.33 -2.07 -6.46; Ru -2.98 -1.05 -6.46; Ru -2.10 -2.61 6.48; Ru -2.98 2.00 6.46; Ru 3.22 -1.58 6.47; Ru 2.34 3.02 6.46; Ru -3.86 -0.56 6.46; Ru -3.57 5.07 4.33; Ru 4.10 -0.03 -6.46; Ru 3.22 2.53 -6.47; Ru -2.10 3.56 -6.46; Ru 0.56 -4.13 -6.46; Ru -3.86 1.50 -6.47; Ru -2.10 -3.60 -6.46; Ru 4.10 0.97 6.48; Ru -0.31 -4.65 6.48; Ru 6.17 -2.61 4.34; Ru 2.34 -4.14 6.46; Ru 5.89 -5.13 -2.18; Ru -2.09 4.55 6.47; Ru 0.56 5.07 6.47; Ru 6.17 -3.60 -4.30; Ru -6.23 3.55 -4.31; Ru -7.41 3.51 2.23; Ru 7.65 -3.11 2.17; Ru 7.64 -3.09 -2.22; Ru 2.33 5.08 -6.47; Ru 5.27 -5.16 4.33; Ru 4.99 -2.59 -6.46; Ru -7.12 2.00 4.34; Ru 3.22 -4.63 -6.47; Ru -0.03 -0.02 -8.58; Ru -5.64 -0.55 -6.45; Ru -0.02 0.98 8.62; Ru -5.63 1.49 6.47; Ru -2.98 -5.16 6.46; Ru -0.92 -1.58 8.61; Ru 5.88 -1.07 6.47; Ru -6.22 4.54 4.33; Ru 1.75 -1.06 8.62; Ru 4.99 -3.62 6.46; Ru -4.75 4.04 6.44; Ru -7.41 4.57 -2.18; Ru -2.68 0.48 -8.55; Ru 1.75 2.01 -8.59; Ru 2.62 -0.55 -8.59; Ru -0.93 2.52 -8.59; Ru -4.75 4.06 -6.48; Ru -1.79 -2.06 -8.59; Ru 0.87 -2.61 -8.59; Ru -2.68 0.47 8.64; Ru 2.63 1.49 8.62; Ru -1.79 3.02 8.61; Ru 0.86 3.54 8.61; Ru 0.86 -3.62 8.61; Ru -6.51 2.01 -6.46; Ru -3.57 -2.09 8.62; Ru 4.40 -0.56 8.61; Ru -1.79 -4.14 8.61; Ru 3.51 -3.10 -8.55; Ru 0.87 4.55 -8.59; Ru 4.41 1.52 -8.59; Ru -3.58 3.03 -8.59; Ru -4.45 -1.57 -8.59; Ru -0.93 -4.63 -8.59; Ru 3.51 -3.11 8.64; Ru -4.45 2.51 8.62; Ru 3.51 4.05 -8.55; Ru -5.33 -0.04 8.61; Ru 5.26 -1.06 -8.59; Ru 5.88 -5.14 -6.45; Ru -1.79 5.10 -8.59; Ru -5.33 0.97 -8.59; Ru 3.51 4.05 8.64; Ru 1.75 -5.15 -8.59; Ru 7.95 -4.64 4.33; Ru -3.58 -4.13 -8.59; Ru -7.40 3.53 6.46; Ru 7.64 -3.11 6.45; Ru 7.64 -3.10 -6.48; Ru -3.57 5.07 8.62; Ru -0.25 -1.56 -10.66; Ru -1.22 1.00 -10.69; Ru 1.45 0.47 10.70; Ru -1.21 -0.03 10.74; Ru -7.41 4.57 -6.47; Ru 1.45 0.47 -10.75; Ru 6.17 -2.60 8.62; Ru 0.55 -2.07 10.75; Ru -0.30 2.51 10.75; Ru 0.54 2.96 -10.66; Ru 2.33 -2.10 -10.69; Ru -2.96 -1.06 -10.69; Ru 6.17 -3.60 -8.59; Ru -6.22 3.55 -8.59; Ru -2.10 -2.61 10.75; Ru 3.21 -1.58 10.75; Ru -2.99 2.00 10.74; Ru 5.28 -5.15 8.61; Ru -7.11 2.00 8.61; Ru 4.06 0.02 -10.66; Ru 2.34 3.02 10.75; Ru -3.85 -0.55 10.75; Ru -2.14 -3.56 -10.66; Ru 3.24 2.52 -10.69; Ru -2.14 3.59 -10.66; Ru -3.87 1.48 -10.69; Ru 0.54 -4.19 -10.66; Ru 4.09 0.97 10.75; Ru -6.22 4.55 8.62; Ru -0.30 -4.64 10.75; Ru 2.34 -4.13 10.75; Ru -2.10 4.54 10.75; Ru 0.55 5.09 10.75; Ru 2.33 5.06 -10.69; Ru 4.98 -2.58 -10.69; Ru -5.66 -0.62 -10.66; Ru 3.24 -4.63 -10.69; Ru -5.64 1.51 10.75; Ru -2.99 -5.16 10.75; Ru 5.89 -1.06 10.75; Ru 4.99 -3.61 10.74; Ru -4.75 4.05 10.70; Ru -4.75 4.05 -10.75; Ru 7.94 -4.64 8.62; Ru -6.45 2.02 -10.66; Ru -0.02 1.00 12.84; Ru -0.98 -1.56 12.81; Ru 1.73 -1.06 12.84; Ru -2.68 0.47 12.91; Ru 2.64 1.48 12.84; Ru 5.94 -5.13 -10.66; Ru -1.78 2.96 12.81; Ru 0.90 -3.56 12.81; Ru 0.90 3.59 12.81; Ru -3.56 -2.10 12.84; Ru 7.64 -3.11 10.70; Ru -7.40 3.55 10.74; Ru 7.64 -3.10 -10.75; Ru 4.42 -0.62 12.81; Ru -1.78 -4.19 12.81; Ru 3.51 -3.10 12.91; Ru -7.41 4.58 -10.69; Ru -4.47 2.52 12.84; Ru -5.29 0.02 12.81; Ru 3.51 4.05 12.91; Ru -3.56 5.06 12.84; Ru 6.18 -2.58 12.84; Ru 5.21 -5.13 12.81; Ru -7.18 2.02 12.81; Ru -6.21 4.58 12.84; Ru 7.92 -4.63 12.84"}, "run_times": ["relaxations with the learned potential PET-MAD, which propose the guest's sites, 3 runs (96 to 252 atoms): 189 to 267 s each on 16 vCPUs (AMD EPYC, Intel Xeon).", "r²SCAN relaxation, 4 runs (96 to 97 atoms): 79 to 517 s each on 8 vCPUs (AMD EPYC, Intel Xeon).", "r²SCAN single point, with a search for lower electronic states, in the DFT code, 2 runs (96 atoms): 659 to 1,856 s each on 8 vCPUs (AMD EPYC, Intel Xeon).", "PBEsol stresses of the perfect crystal, for its lattice, in the DFT code (2 atoms): 13 s on 16 vCPUs (AMD EPYC).", "PBEsol single point, with a search for lower electronic states, in the DFT code, 2 runs (96 atoms): 295 to 976 s each on 8 vCPUs (AMD EPYC, Intel Xeon).", "RPBE stresses of the perfect crystal, for its lattice, in the DFT code (2 atoms): 13 s on 16 vCPUs (AMD EPYC).", "RPBE single point, with a search for lower electronic states, in the DFT code, 2 runs (96 atoms): 255 to 671 s each on 8 vCPUs (AMD EPYC, Intel Xeon).", "r²SCAN relaxation, 8 runs (252 atoms): 419 to 1,199 s each on 16 vCPUs (AMD EPYC, AMD EPYC 9755, Intel Xeon, Intel Xeon 6975P-C).", "r²SCAN single point, with a search for lower electronic states, in the DFT code (252 atoms): 1,792 s on 32 vCPUs (AMD EPYC).", "r²SCAN single point, with a search for lower electronic states, in the DFT code, 8 runs (252 atoms): 83 to 146 s each on one H100.", "PBEsol single point, with a search for lower electronic states, in the DFT code, 2 runs (252 atoms): 43 to 58 s each on one H100.", "PBEsol single point, with a search for lower electronic states, in the DFT code, 2 runs (252 atoms): 43 to 59 s each on one H200.", "RPBE single point, with a search for lower electronic states, in the DFT code, 2 runs (252 atoms): 44 to 63 s each on one H100.", "RPBE single point, with a search for lower electronic states, in the DFT code, 2 runs (252 atoms): 46 to 59 s each on one H200.", "r²SCAN relaxation (252 atoms): 26 s on one H200.", "r²SCAN relaxation, 3 runs (252 atoms): 31 to 36 s each on one H100.", "r²SCAN single point, with a search for lower electronic states, in the DFT code (252 atoms): 132 s on one H200."]}